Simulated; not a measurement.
{"material": "amorphous Si₆₀Sr₄₀ oxide", "family": "silicate, aluminate and oxynitride glasses", "design": {"Al": 0, "Mg": 0, "Sr": 40, "La": 0, "Y": 0, "Sc": 0, "Ta": 0, "Ti": 0, "nitrogen": 0}, "nominal_atomic_percent": {"Si": 23.08, "Sr": 15.38, "O": 61.54}, "method": "One small cell of this glass, which a learned potential quenched from the melt. r²SCAN in the DFT code relaxed the atoms without spin, in a cell whose volume the potential had set, and HSE06 was run on the result. A gap lies between a cell's highest filled and lowest empty levels at Γ, so tail and defect states count. The formation energy is from the elements' crystals and O₂ and N₂ molecules, with no correction. The quench is many orders of magnitude faster than any real melt's, and the glass has no hydrogen or pores, so a deposited film may be denser or lighter. This composition may crystallise or unmix when it is really melted.", "check_against_measurements": "None of these values has been checked against measurements.", "atoms_in_the_cell": {"O": 48, "Si": 18, "Sr": 12}, "shows_crystalline_order": false, "formation_energy_ev_per_atom": -3.101, "r2scan_gap_ev": 4.518, "hse06_gap_ev": 5.569, "relaxation": {"converged": true, "steps": 7, "energy_change_ev": -0.122, "largest_force_left_ev_per_angstrom": 0.052}, "structure_from_the_learned_potential": {"cubic_cell_side_angstrom": 10.554, "positions_angstrom": {"O": [[0.522, 1.498, 0.322], [9.146, 3.345, 0.413], [5.793, 2.727, 2.424], [5.708, 10.062, 1.413], [4.315, 7.037, 8.104], [4.391, 8.899, 9.914], [0.144, 6.823, 5.041], [3.727, 0.087, 5.407], [5.009, 0.915, 9.921], [2.303, 6.237, 10.282], [2.636, 6.081, 4.22], [4.881, 8.033, 5.257], [4.155, 7.199, 2.306], [1.907, 1.906, 4.348], [5.195, 9.493, 7.376], [6.764, 7.294, 9.478], [7.58, 2.428, 6.849], [9.826, 2.113, 5.092], [9.273, 7.86, 8.941], [2.931, 1.312, 8.436], [6.309, 10.185, 5.009], [6.562, 4.878, 7.068], [9.658, 4.48, 8.374], [3.86, 3.266, 10.177], [7.558, 4.036, 3.814], [3.101, 10.537, 1.03], [9.745, 8.397, 3.167], [1.835, 5.485, 6.584], [3.05, 4.863, 1.914], [8.339, 8.022, 1.044], [10.544, 2.693, 2.598], [4.911, 4.919, 3.758], [10.429, 9.605, 0.862], [1.58, 9.834, 4.027], [8.876, 0.513, 9.683], [5.13, 2.737, 7.92], [8.669, 5.752, 10.457], [0.688, 10.409, 8.893], [2.662, 9.148, 7.953], [1.128, 3.963, 0.59], [8.141, 6.917, 4.628], [1.39, 0.435, 6.5], [0.76, 6.279, 1.897], [7.251, 3.619, 9.294], [8.319, 10.495, 2.314], [0.596, 4.313, 4.492], [6.509, 5.326, 1.739], [9.217, 8.977, 5.88]], "Si": [[1.309, 5.683, 5.1], [4.191, 2.128, 9.124], [6.228, 4.236, 2.888], [8.247, 7.33, 10.044], [10.338, 0.197, 10.214], [4.983, 9.598, 5.694], [2.151, 0.347, 5.01], [6.629, 3.388, 7.729], [0.046, 2.865, 0.988], [4.515, 10.189, 0.371], [3.748, 5.845, 3.033], [9.159, 9.224, 1.863], [8.718, 4.319, 9.647], [9.446, 7.893, 4.736], [1.751, 5.431, 0.985], [4.176, 8.6, 8.33], [0.449, 2.678, 4.184], [2.007, 0.086, 7.968]], "Sr": [[0.82, 6.657, 8.437], [1.941, 8.584, 2.128], [3.408, 2.31, 1.816], [8.794, 4.45, 5.898], [7.151, 1.42, 0.573], [4.861, 5.972, 10.369], [9.316, 0.54, 7.092], [8.968, 5.714, 2.404], [7.167, 7.699, 7.067], [4.323, 5.607, 6.245], [6.209, 8.364, 3.067], [7.491, 1.514, 4.156]]}}, "structure_relaxed_by_dft": {"cubic_cell_side_angstrom": 10.554, "positions_angstrom": {"O": [[0.515, 1.477, 0.368], [9.142, 3.329, 0.405], [5.792, 2.717, 2.443], [5.737, 10.038, 1.403], [4.275, 7.039, 8.125], [4.393, 8.911, 9.919], [0.096, 6.801, 4.993], [3.752, 0.095, 5.409], [5.009, 0.935, 9.959], [2.298, 6.276, 10.364], [2.613, 6.097, 4.211], [4.835, 8.038, 5.24], [4.122, 7.15, 2.295], [1.907, 1.887, 4.34], [5.236, 9.456, 7.377], [6.738, 7.287, 9.511], [7.612, 2.432, 6.863], [9.812, 2.118, 5.037], [9.238, 7.816, 8.924], [2.953, 1.343, 8.447], [6.333, 10.144, 5.023], [6.55, 4.865, 7.038], [9.631, 4.51, 8.383], [3.89, 3.292, 10.166], [7.53, 4.048, 3.842], [3.123, 10.511, 1.067], [9.754, 8.45, 3.149], [1.81, 5.545, 6.58], [3.0, 4.807, 1.949], [8.327, 8.047, 1.039], [0.056, 2.766, 2.576], [4.885, 4.909, 3.773], [10.435, 9.568, 0.802], [1.602, 9.81, 4.055], [8.906, 0.512, 9.636], [5.168, 2.707, 7.927], [8.653, 5.75, 10.478], [0.725, 10.446, 8.893], [2.713, 9.197, 7.929], [1.116, 3.978, 0.475], [8.106, 6.996, 4.583], [1.408, 0.459, 6.502], [0.705, 6.207, 1.932], [7.25, 3.626, 9.289], [8.367, 10.544, 2.252], [0.619, 4.294, 4.545], [6.477, 5.321, 1.758], [9.262, 8.983, 5.886]], "Si": [[1.295, 5.703, 5.093], [4.217, 2.14, 9.135], [6.212, 4.228, 2.903], [8.222, 7.32, 10.058], [10.352, 0.201, 10.199], [4.994, 9.58, 5.702], [2.173, 0.337, 5.017], [6.642, 3.395, 7.723], [0.056, 2.886, 0.959], [4.53, 10.184, 0.38], [3.714, 5.808, 3.035], [9.171, 9.245, 1.832], [8.702, 4.329, 9.658], [9.44, 7.925, 4.71], [1.724, 5.409, 1.012], [4.192, 8.6, 8.344], [0.468, 2.687, 4.173], [2.041, 0.114, 7.969]], "Sr": [[0.778, 6.548, 8.51], [1.937, 8.562, 2.12], [3.42, 2.286, 1.803], [8.8, 4.407, 5.909], [7.16, 1.4, 0.543], [4.847, 5.932, 10.37], [9.364, 0.568, 7.072], [8.911, 5.731, 2.423], [7.243, 7.716, 7.113], [4.309, 5.714, 6.217], [6.173, 8.313, 3.082], [7.446, 1.494, 4.145]]}}, "run_times": ["a learned potential's quench at 7 K/ps in LAMMPS, 4 melts to a run, 4 runs (398 to 400 atoms): 3,935 to 3,970 s each on 4 vCPUs (AMD EPYC).", "a learned potential's quench of 6 small cells in LAMMPS (78 atoms): 202 s on 4 vCPUs (AMD EPYC).", "r²SCAN relaxation, 6 runs (78 atoms): 31 to 160 s each on 16 vCPUs (AMD EPYC, Intel Xeon).", "r²SCAN single point, 6 runs (78 atoms): 5 to 12 s each on 16 vCPUs (AMD EPYC, Intel Xeon).", "HSE06 single point, 6 runs (78 atoms): 21 to 66 s each on 16 vCPUs (Intel Xeon)."]}